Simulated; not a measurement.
{"formula": "MgMnGa4Se8", "space_group": "C2", "property": "Bader charges", "method": {"name": "r²SCAN+rVV10, with Bader's analysis of the density", "program": "our DFT code", "known_error": "In our tests on over 100 crystals, our DFT code's and VASP's mean charges of an element differed by 0.01 e in the median, and by about 0.3 e at most, in perchlorates, where our DFT code's match a calculation with all the electrons."}, "notes": ["Sites are numbered by element in the order of the structure's list, and are given only where an element's atoms differ by 0.05 e or more.", "A Bader charge is not an oxidation state: in a salt it's usually smaller, and in an alloy it also counts how the atoms share the space.", "Our own script averages the atoms' charges, and gives any maximum of the density on a bond between two like atoms of a non-metal or metalloid to those atoms.", "The remaining notes are on the crystal's structure and ground state.", "Without a U, the gap in r²SCAN+rVV10 of a compound with moments on an open d shell can be several times too narrow.", "r²SCAN+rVV10 can choose the wrong magnetic order, or give one to a crystal that really has none."], "values": {"mean_charges_e": {"Mg": 1.64, "Mn": 1.13, "Ga": 1.08, "Se": -0.88}, "charges_of_unlike_sites_e": {"Se1": -0.95, "Se2": -0.82, "Se3": -0.95, "Se4": -0.82}, "mean_basin_volumes_Å3": {"Mg": 6.8, "Mn": 15.3, "Ga": 14.5, "Se": 33.5}}, "structure": {"cell": {"a": 8.037, "b": 10.772, "c": 8.038, "beta": 90}, "sites": [["Mg", "2a", 0, 0, 0], ["Mn", "2b", 0, 0.499, 0.5], ["Ga", "2a", 0, 0.4986, 0], ["Ga", "2b", 0, 1.0004, 0.5], ["Ga", "4c", 0.2504, 0.7496, 0.2517], ["Se", "4c", 0.0088, 0.1361, 0.2621], ["Se", "4c", 0.0072, 0.6333, 0.7592], ["Se", "4c", 0.2387, 0.3631, 0.0074], ["Se", "4c", 0.2401, 0.8657, 0.5088]], "relaxed_in": "r²SCAN+rVV10", "starting_structure": "a guess, made by putting other elements into another crystal's structure, and relaxing or resizing it with learned potentials"}, "ground_state": {"method": "r²SCAN+rVV10", "program": "our DFT code", "energy_above_hull_meV_per_atom": 0, "magnetic_order": "antiferromagnetic"}, "run_times": {"this_property": ["Our DFT code, r²SCAN+rVV10 single point with Bader charges (28 atoms, 64 k-points, spin-polarised): 4.1 min on 16 vCPUs (AMD EPYC)."]}}